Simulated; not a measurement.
{"formula": "NiPt4Al", "space_group": "Cmmm", "property": "orbital make-up of the electronic states", "method": {"name": "r²SCAN, with Löwdin's projections of the states", "program": "our DFT code", "known_error": "In our tests on 61 crystals, our DFT code and VASP agreed within 0.05 eV on a centre and 1 point on a share nine times in ten, but another choice of orbitals often changes a share by 10 to 60% of itself, and typically moves a centre by 0.1 eV, or by 0.3 for an early metal's d and 0.7 for a metal's p."}, "notes": ["Our DFT code projects the states on free atoms' orbitals, made orthogonal by Löwdin's method, and our own script averages over energy, so counts and shares are approximate.", "A shell's centre is the mean energy of the middle 80% of its filled states, over all its element's atoms, and its marks are the means around their 10% and 90% points. Its count includes its share of the bonds, so a formally empty shell has one too.", "Energies are from the Fermi level, and states are counted down to −12 eV, or −17 for Al 3p. A shell may have gaps between its marks, so its centre is a mean and needn't be a level. Weight in a distant band can pull a mark far out, and the centre too.", "Densities of states are of both spins, and are converged to about 5%, except beside narrow peaks and in dips. Those at the Fermi level are averaged over about 0.1 eV, so beside a steep edge they take in its tail.", "The rest of the states lies in shells that aren't named, such as most elements' outer s, or in no orbital, as between the atoms. Most metals' empty p shells aren't projected on, so their neighbours' counts and shares take in part of that weight.", "These states are calculated without spin–orbit coupling, which would split Pt 5d.", "The remaining notes are on the crystal's structure and ground state.", "r²SCAN can give a metal moments that are too large, or that the real one lacks, and can choose the wrong order."], "values": {"filled_shells": {"Ni 3d": {"electrons_per_atom": 8.7, "centre_eV": -2.16, "lower_mark_eV": -4.5, "upper_mark_eV": -0.7}, "Pt 5d": {"electrons_per_atom": 9.0, "centre_eV": -3.53, "lower_mark_eV": -6.1, "upper_mark_eV": -1.1}, "Al 3p": {"electrons_per_atom": 2.2, "centre_eV": -4.95, "lower_mark_eV": -7.7, "upper_mark_eV": -1.6}}, "states_at_the_fermi_level_per_eV_per_atom": 0.51, "mean_states_per_eV_per_atom_in_ranges_from_the_fermi_level": {"−1.5 to 0 eV": 1.14, "−0.3 to 0 eV": 0.56, "0 to 0.3 eV": 0.54, "0 to 1.5 eV": 0.41}, "shares_at_the_fermi_level_percent": {"Pt 5d": 56, "Ni 3d": 26, "Al 3p": 4, "the rest": 13}, "states_at_the_fermi_level_per_eV_per_atom_of_its_element": {"Ni 3d": 0.8, "Pt 5d": 0.43, "Al 3p": 0.12}}, "structure": {"cell": {"a": 3.903, "b": 11.191, "c": 3.886}, "sites": [["Ni", "2a", 0, 0, 0], ["Pt", "4i", 0, 0.343, 0], ["Pt", "4j", 0, 0.1544, 0.5], ["Al", "2c", 0.5, 0, 0.5]], "relaxed_in": "r²SCAN", "starting_structure": "a guess, made by putting other elements into another crystal's structure, and relaxing or resizing it with learned potentials"}, "ground_state": {"method": "r²SCAN", "program": "our DFT code", "energy_above_hull_meV_per_atom": 0, "magnetic_order": "ferromagnetic"}, "notes_on_the_results": {"notes": ["Within 1.5 eV of the Fermi level the density of states, per eV and atom and averaged over about 0.1 eV, is highest (1.87) at −1.35 eV. It stays above half of that from −2.38 to −0.68 eV, which reaches beyond those 1.5 eV. Within 1.5 eV of the Fermi level it is lowest (0.24) at +1.40 eV."]}, "run_times": {"this_property": ["Our DFT code, r²SCAN single point with density of states (6 atoms, 900 k-points, 5,508-point k-mesh for the density of states, spin-polarised): 69 s on 16 vCPUs (AMD EPYC)."]}}